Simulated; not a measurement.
{"series": "Local modes of C_S in bulk 2H-MoS₂, by charge", "what_changes": "the charge", "about": "These values are gathered from the members' own records, and the series may have further members that aren't given here. A pair of members is compared in the methods that have both. The methods disagree on it if two put it in opposite orders, each by more than any stated margin, and it's otherwise too close to tell if one is within that margin. Signs are counted likewise. A percentage is null where the mean size is within the margin. Agreement between methods doesn't show that they're right.", "quantities": [{"quantity": "the harmonic wavenumber of the highest local vibrational mode of the defect's light atoms and their neighbours, in cm⁻¹", "methods_and_checks": ["Plane-wave PAW DFT in VASP, by finite displacements, in cells of 64 to 224 sites. Each method relaxes the defect itself, on one fixed lattice. A mode counts as local only outside the host's phonon bands, so a defect with none may still vibrate faster than one whose mode lies in a gap between them. Another method's value is for the mode that is highest in r²SCAN, though it may not be that method's own highest. It's r²SCAN's value times their ratio, which may be from a smaller cell or fewer k-points. A small v is a vacancy. For modes of heavier atoms, r²SCAN passed a check against 45 measured lines in semiconductors, with none in an oxide. It found no mode for one. Its harmonic values of the rest were 2.0% off on average and 9% at worst, and its changes between defects in one host were 8% off, with the right sign in 269 of the 270 that were over 3%. HSE06 was about 2% off, and PBEsol and RPBE 3 to 4% too low."], "members": [{"member": "-1", "note": "In r²SCAN it lies 24% above the host's phonon bands. The light atom with the largest share is C (92%), which is nearest to Mo at 2.04 Å and Mo at 2.04 Å.", "r²SCAN": 590.0, "HSE06": 592.0, "PBEsol": 588.0, "RPBE": 580.0}, {"member": "0", "note": "In r²SCAN it lies 31% above the host's phonon bands. The light atom with the largest share is C (92%), which is nearest to Mo at 2.01 Å and Mo at 2.01 Å.", "r²SCAN": 622.0, "HSE06": 635.0, "PBEsol": 617.0, "RPBE": 609.0}], "agreement": {"margin": 10.0, "all methods": {"on_each_member's_sign": {"agree": 2, "disagree": 0}, "on_each_pair's_order": {"agree": 1, "disagree": 0}}, "HSE06 against r²SCAN": {"on_each_member's_sign": {"agree": 2, "disagree": 0}, "on_each_pair's_order": {"agree": 1, "disagree": 0}, "mean_difference": 7.5, "mean_absolute_difference_as_percent_of_the_mean_size": 1.2, "mean_absolute_difference_in_changes_between_members_as_percent_of_their_mean_size": 34.4}, "PBEsol against r²SCAN": {"on_each_member's_sign": {"agree": 2, "disagree": 0}, "on_each_pair's_order": {"agree": 1, "disagree": 0}, "mean_difference": -3.5, "mean_absolute_difference_as_percent_of_the_mean_size": 0.6, "mean_absolute_difference_in_changes_between_members_as_percent_of_their_mean_size": 9.4}, "RPBE against r²SCAN": {"on_each_member's_sign": {"agree": 2, "disagree": 0}, "on_each_pair's_order": {"agree": 1, "disagree": 0}, "mean_difference": -11.5, "mean_absolute_difference_as_percent_of_the_mean_size": 1.9, "mean_absolute_difference_in_changes_between_members_as_percent_of_their_mean_size": 9.4}}}]}